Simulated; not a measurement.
{"formula": "Ti4IrBi2", "space_group": "I4/mcm", "property": "magnetic ground state among collinear orders", "method": {"name": "r²SCAN", "program": "dft", "known_error": "On metals with no moment on V to Ni or in an f shell in our tests, it told rightly whether a magnet has a net moment or is an antiferromagnet in 4 of 7, gave moments to 7 of 18 that have no magnetic order, and made weak magnets' moments several times too large. Its competing phases and elements may have used any of our builds. Put on one zero, their energies agreed within 0.13 meV per atom in nine of ten, but about one magnetic run in fifty ended in another state."}, "notes": ["The moments are spins alone, and a site's is that within a sphere whose radius is about 0.4 of its atom's shortest bond.", "The values with spin–orbit coupling rest on a further run, with no atom moved and the spins started along c. All the others leave it out.", "r²SCAN can give a metal moments that are too large, or that the real one lacks, and can choose the wrong order."], "caution": "Some of these results are doubtful; see the notes after them.", "structure": {"cell": {"a": 10.585, "c": 5.13}, "sites": [["Ti", "16k", 0.0839, 0.2009, 0], ["Ir", "4a", 0, 0, 0.25], ["Bi", "8h", 0.1415, 0.6415, 0]], "relaxed_in": "r²SCAN", "starting_structure": "a guess, made by putting other elements into another crystal's structure, and relaxing or resizing it with learned potentials"}, "values": {"magnetic_order": "antiferromagnetic", "kind_of_order_is_decided_in_this_method": true, "net_moment_μB_per_formula_unit": 0.0, "site_moments_μB": {"Ti": [0.57, -0.57, 0.21, -0.21]}, "with_spin_orbit": {"sizes_of_spin_moments_μB": {"Ti": {"from": 0.22, "to": 0.59}}}, "without_it_on_the_same_k_points": {"sizes_of_spin_moments_μB": {"Ti": {"from": 0.22, "to": 0.57}}}, "list_of_orders": [{"order": "parallel spins (0.6 μB on Ti)", "energy_meV_per_magnetic_atom": 0}, {"order": "the ground state's order (spins opposed in 1/4 of the Ti–Ti pairs at 3.13 Å, all at 3.23 Å, half at 3.25 Å and all at 4.50 Å)", "energy_meV_per_magnetic_atom": 3.1}, {"order": "spins opposed in half of the Ti–Ti pairs at 3.13 Å, none at 3.23 Å, all at 3.25 Å and all at 4.50 Å", "energy_meV_per_magnetic_atom": 3.8}, {"order": "spins opposed in 1/4 of the Ti–Ti pairs at 3.13 Å, none at 3.23 Å, half at 3.25 Å and half at 4.50 Å (0.5 μB on Ti)", "energy_meV_per_magnetic_atom": 6.2}]}, "ground_state": {"method": "r²SCAN", "program": "dft", "energy_above_hull_meV_per_atom": 0}, "notes_on_the_results": {"notes": ["By their coarse meshes of k-points, the list's energies can be several meV off.", "Spins are parallel out to 3.12 Å, and opposed in all of the Ti–Ti pairs at 4.47 Å and in all at 4.61 Å. That leaves out the Ti atoms with smaller moments. The spins form alternating (100) layers, 1.0 to 4.3 Å apart.", "This is the lowest state found from 34 collinear starts. The list's distances and energies, per magnetic atom, are from rougher runs with fewer k-points, on the structure relaxed from parallel spins. With the two compared states relaxed and with the full k-points, this state lies 4.4 meV per magnetic atom below parallel spins. The list leaves out further states, from +8.9 up. The atoms that count as magnetic here are half of the Ti.", "In its magnetic order, a distortion shifts atoms by up to 0.02 Å, which is averaged out in the structure that is given."]}}